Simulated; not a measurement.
{"material": "Immm LiC(011) on F-43m InAs(110)", "family": "junctions of semiconductors and insulators", "design": {"substrate": "InAs", "film": "LiC", "fit": 1}, "method": "One abrupt interface between two stoichiometric slabs in vacuum, at 0 K, with the film strained to the substrate. Indices are on the axes of each space group's standard setting. Each crystal was relaxed beforehand in r²SCAN+rVV10 in VASP. The learned potential PET-MAD ranked its faces and endings, and with D3 chose the arrangement, and but for magnetic metals and some other magnets set the film's thinning and inner displacements and each slab's far face, which DFT holds as they are. r²SCAN+rVV10 in our DFT code (PAW, 480 eV, dipole correction) relaxed up to 6 Å on each side of the interface, and the same atoms of each slab alone, for up to three pairs of endings. The values are those of the pair with the highest work of separation less the cost of its two cuts, which is the potential's less what the bare slabs gain in DFT. Band edges are those of the unstrained bulk crystals in HSE06, plus any spin–orbit shift from r²SCAN in VASP, lined up by the atoms' potentials in each slab's middle, and followed to the interface along any field there.", "check_against_measurements": {"summary": "The valence offsets were compared with published measurements on 103 pairs, whatever face was measured, and the conduction offsets on 40, many of them derived from measured gaps. They were 0.91 and 0.93 eV off (root mean square). Half of the valence offsets were within 0.38 eV, but 19 missed by over 1 eV, and the worst by 3.9 eV. Sorted afterwards, those with a face that is said to be made neutral by a partly filled plane, or with a warning of a field, did no better than predicting no change, and those with a gap of over 6 eV were about 1.2 eV off. The work and the dipole are unchecked. About a fifth of the library was added after this comparison: most of its magnets, ordered alloys and semimetals, every crystal of over 24 atoms, and those with Pr, Nd or a noble gas.", "properties": {"valence offset": {"bar": "missed, with a mean error in a change of 0.92 eV, against a bar of 0.35 and 1.76 for predicting no change", "least_change_taken_as_resolved": "0.95 eV"}, "conduction offset": {"bar": "missed, with a mean error in a change of 0.70 eV, against a bar of 0.35 and 1.42 for predicting no change", "least_change_taken_as_resolved": "0.95 eV"}}}, "known_limit": "Our DFT code often warns that a k-mesh, which is shifted off Γ, lacks the crystal's symmetry. For 107 bulk crystals with that warning, the HSE06 gaps were within 0.1 eV of VASP's. Its effect on the slabs is untested.", "warnings": ["Nothing tests how far the two crystals would react in time, or whether this interface could be grown. Other faces, endings or oxygen contents can give very different values."], "caution": "Some of these results are doubtful; see the notes after them.", "substrate": {"formula": "InAs", "space_group": "F-43m", "lattice_lengths_A": [6.088, 6.088, 6.088], "face": "(110)", "cells_in_the_ending": 1, "outer_planes_before_relaxing": "InAs, InAs at 2.2 Å", "on_the_relaxed_bare_face": "each element's outermost atom lies at a depth of 0.0 Å for As and 0.7 Å for In", "hse06_gap_eV": 0.29, "r2scan_rvv10_gap_without_spin_orbit_coupling_eV": 0.12, "spin_orbit_coupling_included": true, "bare_ionisation_energy_eV": 5.13, "bare_electron_affinity_eV": 4.84}, "film": {"formula": "LiC", "space_group": "Immm", "lattice_lengths_A": [3.582, 4.812, 5.329], "face": "(011)", "cells_in_the_ending": 1, "outer_planes_before_relaxing": "Li, C at 0.5 Å, C at 1.4 Å, Li at 1.9 Å", "on_the_relaxed_bare_face": "each element's outermost atom lies at a depth of 0.0 Å for Li and 0.4 Å for C", "note": "The lattice lengths are the unstrained crystal's, and the bare levels the strained film's.", "hse06_gap_eV": 4.64, "r2scan_rvv10_gap_without_spin_orbit_coupling_eV": 3.68, "spin_orbit_coupling_included": false, "bare_ionisation_energy_eV": 6.19, "bare_electron_affinity_eV": 1.55}, "fit": "6 cells of LiC(011) on 3 of InAs(110), with [01-1] along [1-1-2], in 78.6 Å² and 210 atoms; the film is strained by +3.8% and −1.9% in the plane and −1.5% along its normal", "values": {"valence_offset_eV": -2.5, "conduction_offset_eV": 1.85, "work_of_separation_J_per_m2": 0.38, "shortest_distance_across_A": 2.34, "interface_dipole_eV": -1.44, "alignment": "straddling (type I), with the lower conduction edge in InAs and the higher valence edge in InAs"}, "standard_errors": {}, "definitions": {"valence_offset_eV": "The film's valence edge less the substrate's.", "conduction_offset_eV": "The film's conduction edge less the substrate's.", "work_of_separation_J_per_m2": "The energy to part the interface into two relaxed slabs, with the film still strained.", "shortest_distance_across_A": "The shortest distance between an atom of the substrate and one of the film.", "interface_dipole_eV": "How far joining raises the film's levels against the substrate's, from where a common vacuum level puts them."}, "search": ["the learned potential PET-MAD, with D3's dispersion, relaxed 32 placings, and has a work of separation of 0.40 J/m² for this one", "InAs ends, before relaxing and in one cell of its face, in InAs, InAs at 2.2 Å", "LiC ends, before relaxing and in one cell of its face, in Li, C at 0.5 Å, C at 1.4 Å, Li at 1.9 Å"], "other_endings": [], "bonding": "shortest distance across 2.34 Å (C–In, the film's atom first); contacts within 1.17 times their covalent radii and 0.7 Å of both atoms' shortest: C–In 2.5 per nm² at 2.34–2.38 Å, Li–As 5.1 per nm² at 2.51–2.77 Å", "structure": {"cell_A": [[4.305, 6.088, 0.0], [-8.609, 6.088, 0.0], [0.0, 0.0, 57.6]], "symbols": "In As In As In As In As In As In As In As In As In As In As In As In As In As In As In As In As In As In As In As In As In As In As In As In As In As In As In As In As In As In As In As In As In As Li C C Li Li C C Li Li C C Li Li C C Li Li C C Li Li C C Li Li C C Li Li C C Li Li C C Li Li C C Li Li C C Li Li C C Li Li C C Li Li C C Li Li C C Li Li C C Li Li C C Li Li C C Li Li C C Li Li C C Li Li C C Li Li C C Li Li C C Li Li C C Li Li C C Li Li C C Li Li C C Li Li C C Li Li C C Li Li C C Li Li C C Li Li C C Li Li C C Li Li C C Li Li C C Li Li C C Li", "substrate_atoms": 66, "positions_from_the_learned_potential_A": [[-4.3, 6.52, 7.89], [-2.15, 7.81, 7.16], [-2.14, 9.12, 9.47], [-4.3, 10.64, 9.59], [-4.3, 6.11, 11.75], [-2.15, 7.64, 11.69], [-2.15, 9.13, 13.86], [-4.3, 10.65, 13.86], [-4.3, 6.09, 16.02], [-2.15, 7.61, 16.02], [-2.15, 9.13, 18.17], [-4.3, 4.57, 18.17], [-4.3, 6.09, 20.32], [-2.15, 7.61, 20.32], [-2.15, 9.13, 22.47], [-4.3, 10.65, 22.47], [-4.32, 6.06, 24.64], [-2.19, 7.61, 24.62], [-2.24, 9.07, 26.83], [-4.3, 10.72, 26.9], [-4.41, 6.05, 28.86], [-2.24, 7.59, 28.99], [0.0, 0.43, 7.89], [-6.45, 7.81, 7.16], [-6.45, 9.12, 9.47], [0.01, 4.55, 9.59], [0.0, 0.02, 11.75], [-6.45, 7.64, 11.69], [-6.46, 9.13, 13.86], [0.0, 4.57, 13.86], [-4.3, 12.18, 16.02], [-6.46, 7.61, 16.02], [2.15, 3.04, 18.17], [-4.3, 10.65, 18.17], [0.0, 0.0, 20.32], [-6.46, 7.61, 20.32], [2.15, 3.04, 22.47], [0.0, 4.57, 22.47], [-4.29, 12.16, 24.66], [-6.45, 7.62, 24.62], [-6.38, 9.12, 26.78], [0.03, 4.51, 26.67], [0.02, 0.3, 28.91], [-6.38, 7.81, 29.02], [0.0, 6.52, 7.89], [-2.15, 1.72, 7.16], [-2.14, 3.03, 9.47], [-4.3, 4.55, 9.59], [0.0, 6.11, 11.75], [-2.15, 1.55, 11.69], [-2.15, 3.04, 13.86], [-4.3, 4.57, 13.86], [-0.0, 6.09, 16.02], [2.15, 7.61, 16.02], [-2.15, 3.04, 18.17], [-0.0, 4.57, 18.17], [0.0, 6.09, 20.32], [2.15, 7.61, 20.32], [-2.15, 3.04, 22.47], [-4.3, 4.57, 22.47], [-0.02, 6.12, 24.57], [2.16, 7.6, 24.59], [-2.17, 3.03, 26.73], [-4.36, 4.49, 26.76], [-0.01, 6.47, 28.35], [-2.2, 1.76, 29.02], [-0.68, 1.67, 50.44], [2.4, 6.03, 50.07], [-7.47, 7.29, 49.25], [-4.43, 11.61, 48.78], [-7.61, 7.09, 47.06], [-4.57, 11.4, 46.59], [-0.06, 2.54, 45.72], [2.96, 6.86, 45.26], [-0.23, 2.33, 43.55], [2.78, 6.64, 43.09], [2.31, 5.9, 42.2], [-8.3, 6.15, 41.74], [-7.19, 7.71, 40.03], [-4.17, 12.03, 39.57], [-4.64, 11.28, 38.68], [-0.91, 1.39, 38.23], [-4.82, 11.06, 36.51], [-1.08, 1.17, 36.05], [2.73, 6.49, 35.2], [-7.93, 6.73, 34.69], [2.65, 6.25, 33.02], [-8.14, 6.48, 32.34], [-8.46, 6.0, 31.22], [-0.59, 2.2, 31.27], [-6.42, 5.73, 50.44], [-3.34, 10.09, 50.07], [-4.6, 5.26, 49.25], [-1.56, 9.58, 48.78], [-4.74, 5.06, 47.06], [-1.7, 9.37, 46.59], [-5.8, 6.6, 45.72], [-2.78, 10.91, 45.26], [-5.97, 6.39, 43.55], [-2.95, 10.7, 43.09], [-3.43, 9.96, 42.2], [-5.43, 4.12, 41.74], [-4.32, 5.68, 40.03], [-1.3, 10.0, 39.57], [-1.77, 9.25, 38.68], [-6.65, 5.45, 38.23], [-1.95, 9.04, 36.51], [-6.82, 5.23, 36.05], [-2.97, 10.64, 35.11], [-4.99, 4.75, 34.75], [-2.99, 10.55, 32.9], [-5.17, 4.43, 31.92], [-4.84, 4.9, 30.81], [-6.17, 6.58, 31.36], [-5.71, 9.79, 50.44], [-6.93, 8.06, 50.07], [-3.89, 9.32, 49.25], [-5.14, 7.55, 48.78], [-4.03, 9.12, 47.06], [-5.29, 7.34, 46.59], [-5.08, 10.66, 45.72], [-6.37, 8.89, 45.26], [-5.25, 10.45, 43.55], [-6.54, 8.67, 43.09], [-7.01, 7.93, 42.2], [-4.71, 8.18, 41.74], [-3.6, 9.74, 40.03], [-4.89, 7.97, 39.57], [-5.36, 7.22, 38.68], [-5.93, 9.5, 38.23], [-5.53, 7.01, 36.51], [-6.1, 9.29, 36.05], [-6.65, 8.55, 35.21], [-4.32, 8.79, 34.6], [-6.97, 8.38, 33.08], [-4.03, 8.82, 32.33], [-5.02, 8.06, 32.35], [-5.74, 9.65, 31.01], [-3.55, 3.7, 50.44], [-0.47, 8.06, 50.07], [-1.73, 3.23, 49.25], [1.31, 7.55, 48.78], [-1.87, 3.03, 47.06], [1.17, 7.34, 46.59], [-2.93, 4.57, 45.72], [0.09, 8.89, 45.26], [-3.1, 4.36, 43.55], [-0.09, 8.67, 43.09], [-0.56, 7.93, 42.2], [-2.56, 2.09, 41.74], [-1.45, 3.65, 40.03], [1.57, 7.97, 39.57], [1.1, 7.22, 38.68], [-3.78, 3.42, 38.23], [0.92, 7.01, 36.51], [-3.95, 3.2, 36.05], [-0.2, 8.58, 35.19], [-2.11, 2.72, 34.8], [-0.24, 8.51, 33.07], [-2.18, 2.65, 32.7], [1.52, 7.82, 32.12], [-2.83, 4.04, 31.16], [-2.84, 7.76, 50.44], [-4.06, 6.03, 50.07], [-1.02, 7.29, 49.25], [-2.27, 5.52, 48.78], [-1.16, 7.09, 47.06], [-2.42, 5.31, 46.59], [-2.21, 8.63, 45.72], [-3.5, 6.86, 45.26], [-2.38, 8.42, 43.55], [-3.67, 6.64, 43.09], [-4.14, 5.9, 42.2], [-1.84, 6.15, 41.74], [-0.73, 7.71, 40.03], [-2.02, 5.94, 39.57], [-2.49, 5.19, 38.68], [-3.06, 7.48, 38.23], [-2.66, 4.98, 36.51], [-3.23, 7.26, 36.05], [-3.73, 6.53, 35.17], [-1.41, 6.8, 34.71], [-3.72, 6.42, 32.87], [-1.49, 6.83, 32.53], [-1.86, 5.83, 31.88], [-2.18, 8.53, 31.32], [0.03, 5.73, 50.44], [-1.19, 4.0, 50.07], [1.85, 5.26, 49.25], [0.6, 3.49, 48.78], [1.71, 5.06, 47.06], [0.45, 3.28, 46.59], [0.66, 6.6, 45.72], [-0.63, 4.83, 45.26], [0.49, 6.39, 43.55], [-0.8, 4.61, 43.09], [-1.27, 3.87, 42.2], [1.03, 4.12, 41.74], [2.14, 5.68, 40.03], [0.85, 3.91, 39.57], [0.38, 3.16, 38.68], [-0.19, 5.45, 38.23], [0.21, 2.95, 36.51], [-0.36, 5.23, 36.05], [-0.88, 4.47, 35.21], [1.47, 4.75, 34.74], [-0.96, 4.31, 33.08], [1.4, 4.54, 32.53], [0.74, 3.81, 31.76], [0.35, 6.2, 31.56]], "relaxed_positions_A": [[-4.3, 6.52, 7.89], [-2.15, 7.81, 7.16], [-2.14, 9.12, 9.47], [-4.3, 10.64, 9.59], [-4.3, 6.11, 11.75], [-2.15, 7.64, 11.69], [-2.15, 9.13, 13.86], [-4.3, 10.65, 13.86], [-4.3, 6.09, 16.02], [-2.15, 7.61, 16.02], [-2.15, 9.13, 18.17], [-4.3, 4.57, 18.17], [-4.3, 6.09, 20.32], [-2.15, 7.61, 20.32], [-2.15, 9.13, 22.47], [-4.3, 10.65, 22.47], [-4.32, 6.06, 24.64], [-2.19, 7.61, 24.62], [-2.23, 9.07, 26.82], [-4.3, 10.72, 26.89], [-4.41, 6.07, 28.86], [-2.25, 7.61, 28.99], [0.0, 0.43, 7.89], [-6.45, 7.81, 7.16], [-6.45, 9.12, 9.47], [0.01, 4.55, 9.59], [0.0, 0.02, 11.75], [-6.45, 7.64, 11.69], [-6.46, 9.13, 13.86], [0.0, 4.57, 13.86], [-4.3, 12.18, 16.02], [-6.46, 7.61, 16.02], [2.15, 3.04, 18.17], [-4.3, 10.65, 18.17], [0.0, 0.0, 20.32], [-6.46, 7.61, 20.32], [2.15, 3.04, 22.47], [0.0, 4.57, 22.47], [-4.29, 12.16, 24.66], [-6.45, 7.61, 24.62], [-6.38, 9.11, 26.78], [0.03, 4.5, 26.69], [0.01, 0.3, 28.9], [-6.39, 7.82, 29.03], [0.0, 6.52, 7.89], [-2.15, 1.72, 7.16], [-2.14, 3.03, 9.47], [-4.3, 4.55, 9.59], [0.0, 6.11, 11.75], [-2.15, 1.55, 11.69], [-2.15, 3.04, 13.86], [-4.3, 4.57, 13.86], [0.0, 6.09, 16.02], [2.15, 7.61, 16.02], [-2.15, 3.04, 18.17], [0.0, 4.57, 18.17], [0.0, 6.09, 20.32], [2.15, 7.61, 20.32], [-2.15, 3.04, 22.47], [-4.3, 4.57, 22.47], [-0.02, 6.11, 24.58], [2.16, 7.6, 24.6], [-2.17, 3.03, 26.74], [-4.36, 4.5, 26.76], [-0.03, 6.47, 28.36], [-2.21, 1.76, 29.04], [-0.69, 1.66, 50.46], [2.39, 6.02, 50.1], [-7.48, 7.28, 49.27], [-4.43, 11.59, 48.8], [-7.62, 7.07, 47.08], [-4.58, 11.38, 46.61], [-0.06, 2.53, 45.74], [2.95, 6.84, 45.28], [-0.24, 2.31, 43.57], [2.78, 6.63, 43.11], [2.31, 5.88, 42.22], [-8.31, 6.14, 41.77], [-7.19, 7.7, 40.05], [-4.18, 12.01, 39.59], [-4.65, 11.27, 38.7], [-0.91, 1.37, 38.25], [-4.82, 11.05, 36.54], [-1.09, 1.16, 36.08], [2.73, 6.48, 35.22], [-7.92, 6.72, 34.68], [2.66, 6.21, 33.03], [-8.13, 6.47, 32.37], [-8.43, 6.01, 31.24], [-0.58, 2.21, 31.24], [-6.43, 5.72, 50.46], [-3.35, 10.07, 50.1], [-4.61, 5.25, 49.27], [-1.56, 9.56, 48.8], [-4.75, 5.04, 47.08], [-1.71, 9.35, 46.61], [-5.8, 6.59, 45.74], [-2.79, 10.9, 45.28], [-5.98, 6.37, 43.57], [-2.96, 10.69, 43.11], [-3.43, 9.94, 42.22], [-5.44, 4.11, 41.77], [-4.32, 5.67, 40.05], [-1.31, 9.98, 39.59], [-1.78, 9.24, 38.7], [-6.65, 5.43, 38.25], [-1.95, 9.02, 36.54], [-6.83, 5.22, 36.08], [-2.98, 10.63, 35.13], [-4.99, 4.75, 34.7], [-2.99, 10.54, 32.9], [-5.15, 4.48, 31.98], [-4.83, 4.92, 30.85], [-6.17, 6.61, 31.35], [-5.71, 9.77, 50.46], [-6.94, 8.05, 50.1], [-3.89, 9.31, 49.27], [-5.15, 7.54, 48.8], [-4.03, 9.1, 47.08], [-5.29, 7.32, 46.61], [-5.09, 10.65, 45.74], [-6.37, 8.87, 45.28], [-5.26, 10.43, 43.57], [-6.55, 8.66, 43.11], [-7.02, 7.91, 42.22], [-4.72, 8.17, 41.77], [-3.61, 9.73, 40.05], [-4.89, 7.95, 39.59], [-5.37, 7.21, 38.7], [-5.94, 9.49, 38.25], [-5.54, 6.99, 36.54], [-6.11, 9.28, 36.08], [-6.66, 8.54, 35.22], [-4.31, 8.79, 34.59], [-6.97, 8.38, 33.1], [-4.01, 8.81, 32.33], [-5.02, 8.08, 32.37], [-5.73, 9.66, 30.99], [-3.56, 3.69, 50.46], [-0.48, 8.05, 50.1], [-1.74, 3.22, 49.27], [1.31, 7.54, 48.8], [-1.88, 3.01, 47.08], [1.16, 7.32, 46.61], [-2.93, 4.56, 45.74], [0.08, 8.87, 45.28], [-3.11, 4.34, 43.57], [-0.09, 8.66, 43.11], [-0.56, 7.91, 42.22], [-2.57, 2.08, 41.77], [-1.45, 3.64, 40.05], [1.56, 7.95, 39.59], [1.09, 7.21, 38.7], [-3.78, 3.4, 38.25], [0.92, 6.99, 36.54], [-3.96, 3.19, 36.08], [-0.2, 8.57, 35.21], [-2.12, 2.71, 34.8], [-0.25, 8.51, 33.08], [-2.21, 2.65, 32.71], [1.52, 7.79, 32.14], [-2.81, 4.05, 31.14], [-2.84, 7.75, 50.46], [-4.07, 6.02, 50.1], [-1.02, 7.28, 49.27], [-2.28, 5.51, 48.8], [-1.16, 7.07, 47.08], [-2.42, 5.29, 46.61], [-2.22, 8.62, 45.74], [-3.5, 6.84, 45.28], [-2.39, 8.4, 43.57], [-3.68, 6.63, 43.11], [-4.15, 5.88, 42.22], [-1.85, 6.14, 41.77], [-0.74, 7.7, 40.05], [-2.02, 5.92, 39.59], [-2.5, 5.18, 38.7], [-3.07, 7.46, 38.25], [-2.67, 4.96, 36.54], [-3.24, 7.25, 36.08], [-3.73, 6.52, 35.18], [-1.42, 6.8, 34.69], [-3.72, 6.42, 32.84], [-1.49, 6.86, 32.51], [-1.84, 5.84, 31.88], [-2.15, 8.6, 31.3], [0.03, 5.72, 50.46], [-1.2, 3.99, 50.1], [1.85, 5.25, 49.27], [0.59, 3.48, 48.8], [1.71, 5.04, 47.08], [0.45, 3.26, 46.61], [0.65, 6.59, 45.74], [-0.63, 4.81, 45.28], [0.48, 6.37, 43.57], [-0.81, 4.6, 43.11], [-1.28, 3.85, 42.22], [1.02, 4.11, 41.77], [2.13, 5.67, 40.05], [0.84, 3.89, 39.59], [0.37, 3.15, 38.7], [-0.2, 5.43, 38.25], [0.2, 2.93, 36.54], [-0.37, 5.22, 36.08], [-0.88, 4.47, 35.21], [1.47, 4.74, 34.73], [-0.97, 4.29, 33.09], [1.41, 4.52, 32.54], [0.72, 3.8, 31.78], [0.37, 6.18, 31.53]], "largest_force_eV_per_A": 0.069}, "notes_on_the_results": {"warnings": ["r²SCAN all but closes InAs's gap, so its edges are less sure.", "The joined cell has rearranged, moving an atom of C in LiC by 1.6 Å, and another search could end elsewhere."]}, "run_times": ["structure search with the learned potential PET-MAD and D3 (210 atoms): 679 s on 16 vCPUs (AMD EPYC).", "r²SCAN+rVV10 potentials and edges of a bulk crystal in our DFT code, 2 runs (2 to 4 atoms): 4 to 5 s each on 16 vCPUs (AMD EPYC).", "HSE06 band edges of a bulk crystal in our DFT code, 2 runs (2 to 4 atoms): 4 to 6 s each on 16 vCPUs (AMD EPYC).", "r²SCAN+rVV10 relaxation of a slab in our DFT code, 3 runs (66 to 210 atoms): 38 to 282 s each on 16 vCPUs (AMD EPYC).", "r²SCAN+rVV10 single point of a slab in our DFT code, 3 runs (66 to 210 atoms): 28 to 288 s each on 16 vCPUs (AMD EPYC)."]}